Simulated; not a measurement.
{"material": "Pm-3n Nb₃Pt(111) on P3₁21 BiPO₄(0001)", "family": "metals on semiconductors and insulators", "design": {"substrate": "BiPO4", "film": "Nb3Pt", "fit": 1}, "method": "One abrupt interface between two stoichiometric slabs in vacuum, at 0 K, with the film strained to the substrate. Indices are on the axes of each space group's standard setting. Each crystal was relaxed beforehand in r²SCAN+rVV10 in VASP. The learned potential PET-MAD ranked its faces and endings, and with D3 chose the arrangement, and but for magnetic metals and some other magnets set the film's thinning and inner displacements and each slab's far face, which DFT holds as they are. r²SCAN+rVV10 in our DFT code (PAW, 480 eV, dipole correction) relaxed up to 6 Å on each side of the interface, and the same atoms of each slab alone, for up to three pairs of endings. The values are those of the pair with the highest work of separation less the cost of its two cuts, which is the potential's less what the bare slabs gain in DFT. Band edges are those of the unstrained bulk crystals in HSE06, plus any spin–orbit shift, lined up by the atoms' potentials in each slab's middle, and followed to the interface along any field there. The spin–orbit shifts of BiPO₄ are HSE06's own, on that build. They're how far the whole zone's edges move, against the mean potential, when the coupling is turned on.", "check_against_measurements": {"summary": "The barriers were compared with published measurements on 249 pairs, whatever face was measured and with a pair's two barriers related by its measured gap, and were 0.45 eV off for electrons and 0.53 for holes (root mean square), with the largest misses on wide gaps. Their differences between two substrates under one metal beat predicting none, though for electrons only narrowly without the gaps of over 5 eV, but those between two metals on one substrate didn't: they were 0.44 eV off against 0.38, though 70% of those measured at 0.2 eV or more had the right sign. The works were compared with those of 62 pairs, mostly from liquid drops on ceramics or glass and then raised by 28% (the median by which the solid metals' calculated surface energies exceed their liquids' measured surface tensions), and were 0.76 J/m² too high on average, most of all on nitrides, SiC and diamond, and their differences were worse than predicting none (1.04 against 0.54 J/m²). The dipole is unchecked. Where two metals' barriers were calculated to differ by 0.65 eV or more, the measured difference was typically a third of that, so a ranking of metals is the calculation's, and may not hold in real contacts. The 25 electron barriers that were calculated at 0.6 eV or less, with 1.5 eV or more for holes, were 0.5 eV too low on average. About a fifth of the library was added after this comparison: most of its magnets, ordered alloys and semimetals, every crystal of over 24 atoms, and those with Pr, Nd or a noble gas. Eleven electron barriers with those metals, seven of them Cr's, were then 0.77 eV off, or 0.43 without Cr on BN, which was 2.2 eV too low. Three more were stopped unfinished.", "properties": {"electron barrier": {"bar": "missed, with an error in a change of substrate of 0.63 eV, against a bar of 0.40 and 1.31 for predicting no change", "least_change_taken_as_resolved": "0.65 eV"}, "hole barrier": {"bar": "missed, with an error in a change of substrate of 0.80 eV, against a bar of 0.40 and 1.71 for predicting no change", "least_change_taken_as_resolved": "0.8 eV"}}, "failed": {"a barrier's change between two metals on one substrate": "an error of 0.44 eV, against a bar of 0.40 and 0.38 for predicting no change", "work of separation": "an error in a change of 1.04 J/m², against a bar of 0.45 and 0.54 for predicting no change"}}, "known_limit": "Against measurements of liquid metals on crystals with a gap, this method's works of separation did worse than predicting no change. They are those of ideal, clean faces, and can be many times the measured ones, above all on diamond, SiC and nitrides.", "warnings": ["Nothing tests how far the two crystals would react in time, or whether this interface could be grown. Other faces, endings or oxygen contents can give very different values."], "caution": "Some of these results are doubtful; see the notes after them.", "substrate": {"formula": "BiPO4", "space_group": "P3_121", "lattice_lengths_A": [6.953, 6.953, 6.444], "face": "(0001)", "cells_in_the_ending": 2, "outer_planes_before_relaxing": "BiO₄, P₂ at 1.1 Å, Bi₂O₆ at 2.1 Å, O₂ at 2.4 Å", "on_the_relaxed_bare_face": "each element's outermost atom lies at a depth of 0.0 Å for O, 0.2 Å for Bi and 0.9 Å for P", "hse06_gap_eV": 4.91, "r2scan_rvv10_gap_without_spin_orbit_coupling_eV": 4.89, "spin_orbit_coupling_included": true, "bare_ionisation_energy_eV": 8.1, "bare_electron_affinity_eV": 3.19}, "film": {"formula": "Nb3Pt", "space_group": "Pm-3n", "lattice_lengths_A": [5.159, 5.159, 5.159], "face": "(111)", "cells_in_the_ending": 1, "outer_planes_before_relaxing": "Nb₃, Pt at 0.7 Å, Nb₃ at 1.5 Å, Pt at 2.2 Å", "on_the_relaxed_bare_face": "each element's outermost atom lies at a depth of 0.0 Å for Nb and 0.7 Å for Pt", "note": "The lattice lengths are the unstrained crystal's, and the bare levels the strained film's.", "bare_work_function_eV": 3.88}, "fit": "2 cells of Nb₃Pt(111) on 2 of BiPO₄(0001), with [10-1] along [1-210], in 83.7 Å² and 172 atoms; the film is strained by −4.7% and −4.7% in the plane and +5.9% along its normal", "values": {"electron_barrier_eV": 1.16, "hole_barrier_eV": 3.75, "work_of_separation_J_per_m2": 2.53, "shortest_distance_across_A": 2.03, "interface_dipole_eV": -0.47}, "standard_errors": {}, "definitions": {"electron_barrier_eV": "The substrate's conduction edge less the Fermi level.", "hole_barrier_eV": "The Fermi level less the substrate's valence edge.", "work_of_separation_J_per_m2": "The energy to part the interface into two relaxed slabs, with the film still strained.", "shortest_distance_across_A": "The shortest distance between an atom of the substrate and one of the film.", "interface_dipole_eV": "How far joining raises the film's levels against the substrate's, from where a common vacuum level puts them."}, "search": ["the learned potential PET-MAD, with D3's dispersion, relaxed 64 placings of 2 pairs of endings, and has a work of separation of 2.67 J/m² for this one", "BiPO₄(0001) is made neutral by a partly filled outer plane, and ends, before relaxing and in 2 cells of its face, in BiO₄, P₂ at 1.1 Å, Bi₂O₆ at 2.1 Å, O₂ at 2.4 Å", "Nb₃Pt ends, before relaxing and in one cell of its face, in Nb₃, Pt at 0.7 Å, Nb₃ at 1.5 Å, Pt at 2.2 Å"], "other_endings": ["in the same DFT with Nb₃Pt ending in Pt, Nb₃ at 0.7 Å, Pt at 1.5 Å, Nb₃ at 2.2 Å, which ranks 0.24 J/m² behind: electron barrier 1.73 eV, hole barrier 3.18 eV, dipole −0.82 eV and work of separation 2.29 J/m², with a bare work function of 4.10 eV for Nb₃Pt and Nb–O nearest across (its joined cell's furthest atom, of Bi, moved 2.28 Å; less sure, for a rearranged joined cell, a rearranged bare slab and the start of a reaction or of mixing)"], "bonding": "shortest distance across 2.03 Å (Nb–O, the film's atom first); contacts within 1.17 times their covalent radii and 0.7 Å of both atoms' shortest: Nb–O 8.4 per nm² at 2.03–2.47 Å, Nb–Bi 3.6 per nm² at 2.97–3.09 Å", "structure": {"cell_A": [[3.476, 6.021, 0.0], [-10.429, 6.021, 0.0], [0.0, 0.0, 46.08]], "symbols": "Bi O O O O P P O O O O Bi Bi O O O O P P O O O O Bi Bi O O O O P P O O O O Bi Bi O O O O P P O O O O Bi Bi O O O O P P O O O O Bi Bi O O O O P P O O O O Bi Bi O O O O P P O O O O Bi Bi O O O O P P O O O O Bi Bi O O O O P P O O O O Bi Pt Nb Nb Nb Pt Nb Nb Nb Pt Nb Nb Nb Pt Nb Nb Nb Pt Nb Nb Nb Pt Nb Nb Nb Pt Nb Nb Nb Pt Nb Nb Nb Pt Nb Nb Nb Pt Nb Nb Nb Pt Nb Nb Nb Pt Nb Nb Nb Pt Nb Nb Nb Pt Nb Nb Nb Pt Nb Nb Nb Pt Nb Nb Nb", "substrate_atoms": 108, "positions_from_the_learned_potential_A": [[1.59, 2.76, 7.14], [-0.49, 3.24, 6.97], [-4.48, 10.32, 7.2], [-3.02, 3.4, 6.95], [-6.99, 9.99, 7.15], [-1.83, 3.4, 7.81], [-5.7, 9.85, 8.0], [-1.62, 4.7, 8.7], [-5.65, 10.85, 9.23], [-1.83, 2.28, 8.92], [-5.62, 8.47, 8.67], [-0.02, 6.12, 9.0], [-7.05, 5.59, 8.88], [1.3, 3.93, 9.02], [-5.78, 3.88, 9.11], [-1.61, 7.52, 9.14], [-8.64, 7.62, 9.02], [1.5, 2.76, 10.04], [-1.98, 8.72, 10.01], [0.31, 2.48, 10.92], [-3.16, 8.36, 10.93], [-4.31, 3.04, 11.0], [-7.77, 9.04, 10.99], [-1.86, 3.18, 11.01], [-5.29, 9.07, 11.05], [-0.39, 5.38, 11.05], [-7.43, 5.24, 11.13], [1.34, 7.03, 11.33], [-5.66, 6.91, 11.25], [0.47, 6.07, 12.15], [-6.53, 6.01, 12.13], [1.29, 5.07, 12.98], [-5.66, 5.07, 12.98], [-0.44, 6.77, 13.16], [-7.4, 6.77, 13.16], [1.67, 2.89, 13.21], [-1.81, 8.91, 13.21], [-0.87, 3.0, 13.26], [-4.34, 9.02, 13.26], [-3.2, 3.65, 13.44], [-6.68, 9.67, 13.44], [-1.95, 3.38, 14.29], [-5.43, 9.4, 14.29], [-1.56, 4.6, 15.13], [-5.04, 10.62, 15.13], [-2.17, 2.25, 15.31], [-5.64, 8.27, 15.31], [0.14, 6.02, 15.36], [-6.81, 6.02, 15.36], [1.31, 3.77, 15.41], [-5.64, 3.77, 15.41], [-1.56, 7.44, 15.59], [-8.52, 7.44, 15.59], [1.53, 2.65, 16.43], [-1.95, 8.67, 16.43], [0.27, 2.37, 17.28], [-3.2, 8.39, 17.28], [-4.34, 3.02, 17.46], [-7.82, 9.04, 17.46], [-1.81, 3.14, 17.51], [-5.29, 9.16, 17.51], [-0.44, 5.27, 17.55], [-7.4, 5.27, 17.55], [1.29, 6.97, 17.74], [-5.66, 6.97, 17.74], [0.42, 6.02, 18.58], [-6.53, 6.02, 18.58], [1.29, 5.07, 19.42], [-5.66, 5.07, 19.42], [-0.44, 6.77, 19.61], [-7.4, 6.77, 19.61], [1.67, 2.89, 19.66], [-1.81, 8.91, 19.66], [-0.87, 3.0, 19.7], [-4.34, 9.02, 19.7], [-3.2, 3.65, 19.89], [-6.68, 9.67, 19.89], [-1.96, 3.33, 20.71], [-5.43, 9.36, 20.71], [-1.59, 4.49, 21.67], [-5.08, 10.52, 21.67], [-2.14, 2.16, 21.74], [-5.6, 8.19, 21.74], [0.05, 6.01, 21.73], [-6.91, 6.03, 21.74], [1.36, 3.88, 21.84], [-5.53, 3.84, 21.87], [-1.64, 7.46, 21.93], [-8.55, 7.54, 21.85], [-8.82, 8.73, 22.83], [-1.86, 8.69, 22.87], [0.37, 2.45, 23.68], [-3.15, 8.51, 23.69], [-4.13, 2.85, 23.78], [-7.59, 8.99, 23.69], [-1.79, 3.05, 23.79], [-5.31, 9.08, 23.75], [-0.46, 5.53, 24.07], [-7.79, 5.78, 23.97], [1.62, 6.92, 24.53], [-5.54, 6.88, 24.27], [0.62, 5.9, 25.06], [-6.72, 6.19, 24.96], [1.29, 4.67, 25.7], [-6.27, 4.93, 25.73], [-0.02, 6.56, 26.4], [-7.26, 7.19, 26.07], [-3.28, 4.42, 26.71], [-6.89, 6.41, 39.13], [-5.17, 10.28, 38.64], [-7.88, 9.0, 38.64], [-4.16, 5.96, 38.63], [-3.42, 8.42, 37.79], [-8.65, 6.33, 37.07], [-6.08, 7.98, 37.07], [-5.94, 4.92, 37.07], [-3.41, 4.4, 36.26], [-1.69, 8.38, 35.53], [-4.3, 6.94, 35.53], [-4.25, 9.92, 35.52], [-6.89, 6.41, 34.73], [-5.14, 4.4, 33.95], [-2.55, 5.89, 33.95], [-6.03, 8.93, 33.94], [-3.41, 8.42, 33.19], [-5.17, 6.41, 32.38], [-7.75, 4.91, 32.38], [-7.75, 7.89, 32.39], [-3.42, 4.4, 31.62], [-5.18, 8.43, 30.83], [-6.01, 3.89, 30.83], [-2.55, 6.9, 30.82], [-6.9, 6.36, 30.04], [-5.28, 10.47, 29.18], [-4.21, 2.94, 29.21], [-4.29, 5.84, 29.21], [-3.48, 8.42, 28.62], [-8.56, 6.74, 27.73], [-5.96, 7.77, 27.78], [-6.26, 4.75, 27.72], [0.06, 6.41, 39.13], [-1.7, 4.26, 38.64], [-4.4, 2.98, 38.64], [2.8, 5.96, 38.63], [0.06, 2.4, 37.79], [-1.7, 6.33, 37.07], [-2.6, 1.95, 37.07], [1.01, 4.92, 37.07], [-6.89, 10.42, 36.26], [-8.64, 8.38, 35.53], [-0.83, 0.91, 35.53], [-0.78, 3.9, 35.52], [0.06, 6.41, 34.73], [1.82, 4.4, 33.95], [-9.51, 5.89, 33.95], [-2.55, 2.91, 33.94], [0.06, 2.39, 33.19], [1.77, 6.41, 32.39], [-0.8, 4.93, 32.39], [-0.8, 7.9, 32.38], [-6.89, 10.44, 31.67], [-1.69, 2.42, 30.84], [0.95, 3.91, 30.86], [-9.5, 6.89, 30.83], [0.08, 6.42, 30.01], [-1.71, 4.47, 29.26], [-7.69, 8.96, 29.31], [2.69, 5.82, 29.23], [0.08, 2.4, 28.64], [-1.68, 6.68, 27.76], [-2.32, 1.78, 27.77], [0.8, 4.77, 27.7]], "relaxed_positions_A": [[1.59, 2.76, 7.14], [-0.49, 3.24, 6.97], [-4.48, 10.32, 7.2], [-3.02, 3.4, 6.95], [-6.99, 9.99, 7.15], [-1.83, 3.4, 7.81], [-5.7, 9.85, 8.0], [-1.62, 4.7, 8.7], [-5.65, 10.85, 9.23], [-1.83, 2.28, 8.92], [-5.62, 8.47, 8.67], [-0.02, 6.12, 9.0], [-7.05, 5.59, 8.88], [1.3, 3.93, 9.02], [-5.78, 3.88, 9.11], [-1.61, 7.52, 9.14], [-8.64, 7.62, 9.02], [1.5, 2.76, 10.04], [-1.98, 8.72, 10.01], [0.31, 2.48, 10.92], [-3.16, 8.36, 10.93], [-4.31, 3.04, 11.0], [-7.77, 9.04, 10.99], [-1.86, 3.18, 11.01], [-5.29, 9.07, 11.05], [-0.39, 5.38, 11.05], [-7.43, 5.24, 11.13], [1.34, 7.03, 11.33], [-5.66, 6.91, 11.25], [0.47, 6.07, 12.15], [-6.53, 6.01, 12.13], [1.29, 5.07, 12.98], [-5.66, 5.07, 12.98], [-0.44, 6.77, 13.16], [-7.4, 6.77, 13.16], [1.67, 2.89, 13.21], [-1.81, 8.91, 13.21], [-0.87, 3.0, 13.26], [-4.34, 9.02, 13.26], [-3.2, 3.65, 13.44], [-6.68, 9.67, 13.44], [-1.95, 3.38, 14.29], [-5.43, 9.4, 14.29], [-1.56, 4.6, 15.13], [-5.04, 10.62, 15.13], [-2.17, 2.25, 15.31], [-5.64, 8.27, 15.31], [0.14, 6.02, 15.36], [-6.81, 6.02, 15.36], [1.31, 3.77, 15.41], [-5.64, 3.77, 15.41], [-1.56, 7.44, 15.59], [-8.52, 7.44, 15.59], [1.53, 2.65, 16.43], [-1.95, 8.67, 16.43], [0.27, 2.37, 17.28], [-3.2, 8.39, 17.28], [-4.34, 3.02, 17.46], [-7.82, 9.04, 17.46], [-1.81, 3.14, 17.51], [-5.29, 9.16, 17.51], [-0.44, 5.27, 17.55], [-7.4, 5.27, 17.55], [1.29, 6.97, 17.74], [-5.66, 6.97, 17.74], [0.42, 6.02, 18.58], [-6.53, 6.02, 18.58], [1.29, 5.07, 19.42], [-5.66, 5.07, 19.42], [-0.44, 6.77, 19.61], [-7.4, 6.77, 19.61], [1.67, 2.89, 19.66], [-1.81, 8.91, 19.66], [-0.87, 3.0, 19.7], [-4.34, 9.02, 19.7], [-3.2, 3.65, 19.89], [-6.68, 9.67, 19.89], [-1.96, 3.34, 20.73], [-5.43, 9.39, 20.72], [-1.6, 4.53, 21.64], [-5.06, 10.59, 21.62], [-2.15, 2.18, 21.74], [-5.6, 8.25, 21.76], [0.03, 6.02, 21.79], [-6.89, 6.06, 21.78], [1.31, 3.84, 21.81], [-5.55, 3.81, 21.83], [-1.69, 7.43, 21.93], [-8.56, 7.52, 21.84], [-8.84, 8.71, 22.82], [-1.89, 8.67, 22.86], [0.35, 2.41, 23.67], [-3.18, 8.51, 23.68], [-4.16, 2.83, 23.76], [-7.61, 9.0, 23.67], [-1.8, 2.99, 23.86], [-5.31, 9.1, 23.82], [-0.55, 5.47, 24.08], [-7.75, 5.75, 23.94], [1.54, 6.83, 24.36], [-5.55, 6.93, 24.24], [0.56, 5.88, 25.04], [-6.72, 6.22, 24.96], [1.23, 4.67, 25.7], [-6.23, 5.0, 25.76], [-0.02, 6.62, 26.34], [-7.32, 7.23, 26.01], [-3.22, 4.39, 26.77], [-6.87, 6.38, 39.22], [-5.15, 10.25, 38.73], [-7.85, 8.97, 38.73], [-4.13, 5.93, 38.72], [-3.39, 8.39, 37.88], [-8.63, 6.3, 37.17], [-6.05, 7.95, 37.16], [-5.92, 4.89, 37.16], [-3.39, 4.37, 36.35], [-1.67, 8.36, 35.62], [-4.28, 6.91, 35.62], [-4.23, 9.9, 35.61], [-6.87, 6.38, 34.82], [-5.11, 4.37, 34.04], [-2.53, 5.86, 34.04], [-6.01, 8.9, 34.03], [-3.39, 8.39, 33.28], [-5.16, 6.38, 32.46], [-7.74, 4.89, 32.46], [-7.73, 7.87, 32.44], [-3.39, 4.38, 31.65], [-5.15, 8.41, 30.89], [-6.0, 3.87, 30.91], [-2.55, 6.9, 30.89], [-6.88, 6.35, 30.12], [-5.24, 10.43, 29.29], [-4.23, 2.89, 29.28], [-4.26, 5.83, 29.24], [-3.49, 8.41, 28.65], [-8.49, 6.64, 27.75], [-5.99, 7.69, 27.78], [-6.25, 4.75, 27.76], [0.09, 6.38, 39.22], [-1.67, 4.23, 38.73], [-4.38, 2.95, 38.73], [2.82, 5.93, 38.72], [0.08, 2.37, 37.88], [-1.68, 6.3, 37.17], [-2.58, 1.93, 37.16], [1.03, 4.89, 37.16], [-6.87, 10.39, 36.35], [-8.62, 8.36, 35.62], [-0.8, 0.89, 35.62], [-0.75, 3.88, 35.61], [0.08, 6.38, 34.82], [1.84, 4.37, 34.04], [-9.48, 5.86, 34.04], [-2.53, 2.88, 34.03], [0.09, 2.37, 33.28], [1.78, 6.39, 32.46], [-0.78, 4.92, 32.45], [-0.76, 7.86, 32.41], [-6.87, 10.41, 31.72], [-1.64, 2.38, 30.87], [0.97, 3.88, 30.94], [-9.49, 6.87, 30.9], [0.11, 6.37, 30.04], [-1.66, 4.44, 29.3], [-7.7, 8.92, 29.36], [2.7, 5.8, 29.26], [0.13, 2.37, 28.66], [-1.63, 6.69, 27.81], [-2.31, 1.76, 27.81], [0.8, 4.73, 27.71]], "largest_force_eV_per_A": 0.035}, "notes_on_the_results": {"warnings": ["BiPO₄'s bare levels, and so the dipole, are those of its partly filled plane, and may be far from a real surface's. So may the line-up, where the crystals hardly bond.", "The joined cell has rearranged, moving an atom of Bi in BiPO₄ by 2.6 Å, and another search could end elsewhere.", "The crystals have begun to react or mix, and the values include that. These atoms have lost at least half of their shortest bonds to their own crystal, and are bonded to the other: 1 Bi of BiPO₄ (from O to Nb).", "Alone, the slab of BiPO₄ has rearranged, moving an atom of O by 1.4 Å. Its bare levels are that slab's, and the work is measured against it.", "The comparison with measurements had no search of the whole zone, and took every spin–orbit shift from r²SCAN, so it doesn't test how the edges of BiPO₄ are found here."]}, "run_times": ["structure search with the learned potential PET-MAD and D3 (172 atoms): 565 s on 16 vCPUs (AMD EPYC).", "r²SCAN+rVV10 potentials and edges of a bulk crystal in our DFT code (18 atoms): 7 s on 16 vCPUs (AMD EPYC).", "HSE06 band edges of a bulk crystal in our DFT code (18 atoms): 23 s on 16 vCPUs (AMD EPYC).", "r²SCAN+rVV10 relaxation of a slab in our DFT code, 5 runs (64 to 172 atoms): 74 to 1,062 s each on 16 vCPUs (Intel Xeon).", "r²SCAN+rVV10 single point of a slab in our DFT code, 2 runs (172 atoms): 375 to 545 s each on 60 vCPUs (Intel Xeon).", "r²SCAN+rVV10 single point of a slab in our DFT code, 3 runs (64 to 108 atoms): 127 to 229 s each on 16 vCPUs (Intel Xeon).", "HSE06 band edges of BiPO₄, at listed points and over the zone, in our DFT code (18 atoms): 28 s on 16 vCPUs (AMD EPYC).", "HSE06 band edges of BiPO₄ over the zone, without and with spin–orbit coupling, each started from r²SCAN, in our DFT code (18 atoms): 442 s on 16 vCPUs (Intel Xeon)."]}